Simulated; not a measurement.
{"material": "P-3m1 Er₂O₂Se(0001) on Pm-3m CsHgF₃(100)", "family": "junctions of semiconductors and insulators", "design": {"substrate": "CsHgF3", "film": "Er2O2Se", "fit": 1}, "method": "One abrupt interface between two stoichiometric slabs in vacuum, at 0 K, with the film strained to the substrate. Indices are on the axes of each space group's standard setting. Each crystal was relaxed beforehand in r²SCAN+rVV10 in VASP. The learned potential PET-MAD ranked its faces and endings, and with D3 chose the arrangement, and but for magnetic metals and some other magnets set the film's thinning and inner displacements and each slab's far face, which DFT holds as they are. r²SCAN+rVV10 in our DFT code (PAW, 480 eV, dipole correction) relaxed up to 6 Å on each side of the interface, and the same atoms of each slab alone, for up to three pairs of endings. The values are those of the pair with the highest work of separation less the cost of its two cuts, which is the potential's less what the bare slabs gain in DFT. Band edges are those of the unstrained bulk crystals in HSE06, plus any spin–orbit shift from r²SCAN in VASP, lined up by the atoms' potentials in each slab's middle, and followed to the interface along any field there.", "check_against_measurements": {"summary": "The valence offsets were compared with published measurements on 103 pairs, whatever face was measured, and the conduction offsets on 40, many of them derived from measured gaps. They were 0.91 and 0.93 eV off (root mean square). Half of the valence offsets were within 0.38 eV, but 19 missed by over 1 eV, and the worst by 3.9 eV. Sorted afterwards, those with a face that is said to be made neutral by a partly filled plane, or with a warning of a field, did no better than predicting no change, and those with a gap of over 6 eV were about 1.2 eV off. The work and the dipole are unchecked. About a fifth of the library was added after this comparison: most of its magnets, ordered alloys and semimetals, every crystal of over 24 atoms, and those with Pr, Nd or a noble gas.", "properties": {"valence offset": {"bar": "missed, with a mean error in a change of 0.92 eV, against a bar of 0.35 and 1.76 for predicting no change", "least_change_taken_as_resolved": "0.95 eV"}, "conduction offset": {"bar": "missed, with a mean error in a change of 0.70 eV, against a bar of 0.35 and 1.42 for predicting no change", "least_change_taken_as_resolved": "0.95 eV"}}}, "known_limit": "Where our DFT code holds a lanthanide's 4f shell in the core, it uses pslibrary's PAW files with an added f projector. That projector was set by agreement with VASP, so a repeat in VASP isn't wholly independent.", "warnings": ["The 4f electrons of Er are held in the core, as for a trivalent atom, by pslibrary's PAW files with an added f projector that was set by agreement with VASP.", "Nothing tests how far the two crystals would react in time, or whether this interface could be grown. Other faces, endings or oxygen contents can give very different values."], "caution": "Some of these results are doubtful; see the notes after them.", "substrate": {"formula": "CsHgF3", "space_group": "Pm-3m", "lattice_lengths_A": [4.573, 4.573, 4.573], "face": "(100)", "cells_in_the_ending": 1, "outer_planes_before_relaxing": "HgF₂, CsF at 2.3 Å", "on_the_relaxed_bare_face": "each element's outermost atom lies at a depth of 0.0 Å for F, 0.0 Å for Hg and 2.4 Å for Cs", "hse06_gap_eV": 2.33, "r2scan_rvv10_gap_without_spin_orbit_coupling_eV": 1.19, "spin_orbit_coupling_included": true, "bare_ionisation_energy_eV": 6.91, "bare_electron_affinity_eV": 4.58}, "film": {"formula": "Er2O2Se", "space_group": "P-3m1", "lattice_lengths_A": [3.767, 3.767, 6.712], "face": "(0001)", "cells_in_the_ending": 1, "outer_planes_before_relaxing": "O, Er at 0.6 Å, Se at 2.5 Å", "on_the_relaxed_bare_face": "each element's outermost atom lies at a depth of 0.0 Å for O, 0.6 Å for Er and 2.5 Å for Se", "note": "The lattice lengths are the unstrained crystal's, and the bare levels the strained film's.", "hse06_gap_eV": 2.97, "r2scan_rvv10_gap_without_spin_orbit_coupling_eV": 2.5, "spin_orbit_coupling_included": true, "bare_ionisation_energy_eV": 4.82, "bare_electron_affinity_eV": 1.85}, "fit": "5 cells of Er₂O₂Se(0001) on 3 of CsHgF₃(100), with [1-100] along [011], in 62.7 Å² and 150 atoms; the film is strained by +3.0% and −0.9% in the plane and −0.7% along its normal", "values": {"valence_offset_eV": 2.18, "conduction_offset_eV": 2.83, "work_of_separation_J_per_m2": 1.5, "shortest_distance_across_A": 2.1, "interface_dipole_eV": 0.1, "alignment": "staggered (type II), with the lower conduction edge in CsHgF₃ and the higher valence edge in Er₂O₂Se"}, "standard_errors": {"valence_offset_eV": 0.2, "conduction_offset_eV": 0.2, "interface_dipole_eV": 0.2}, "definitions": {"valence_offset_eV": "The film's valence edge less the substrate's.", "conduction_offset_eV": "The film's conduction edge less the substrate's.", "work_of_separation_J_per_m2": "The energy to part the interface into two relaxed slabs, with the film still strained.", "shortest_distance_across_A": "The shortest distance between an atom of the substrate and one of the film.", "interface_dipole_eV": "How far joining raises the film's levels against the substrate's, from where a common vacuum level puts them.", "standard_errors": "Rough allowances for tied endings, a field in a slab, charge in r²SCAN's bands or a semimetal's gap on the k-mesh. They aren't statistical, and leave out the method's own error."}, "search": ["the learned potential PET-MAD, with D3's dispersion, relaxed 32 placings of 2 pairs of endings, and has a work of separation of 1.45 J/m² for this one", "CsHgF₃ ends, before relaxing and in one cell of its face, in HgF₂, CsF at 2.3 Å", "Er₂O₂Se ends, before relaxing and in one cell of its face, in O, Er at 0.6 Å, Se at 2.5 Å", "the potential has no spin, and was given Y in place of Er"], "other_endings": ["in the same DFT with CsHgF₃ ending in CsF, HgF₂ at 2.3 Å, which ranks 0.95 J/m² behind: valence offset +2.17 eV, conduction offset +2.82 eV, dipole +1.03 eV and work of separation 0.57 J/m², with a bare ionisation energy of 5.97 eV for CsHgF₃ and Er–F nearest across (its joined cell's furthest atom, of F, moved 1.00 Å; less sure, for a field in a slab, charge in r²SCAN's own bands and the start of a reaction or of mixing)"], "bonding": "shortest distance across 2.10 Å (O–Hg, the film's atom first); contacts within 1.17 times their covalent radii and 0.7 Å of both atoms' shortest: O–Hg 4.8 per nm² at 2.10–2.18 Å, Er–F 8.0 per nm² at 2.20–2.21 Å", "structure": {"cell_A": [[4.573, 4.573, 0.0], [-9.145, 4.573, 0.0], [0.0, 0.0, 56.0]], "symbols": "Cs F Hg F F Cs F Hg F F Cs F Hg F F Cs F Hg F F Cs F Hg F F Cs F Hg F F Cs F Hg F F Cs F Hg F F Cs F Hg F F Cs F Hg F F Cs F Hg F F Cs F Hg F F Cs F Hg F F Cs F Hg F F Cs F Hg F F O Er Se Er O O Er Se Er O O Er Se Er O O Er Se Er O O Er Se Er O O Er Se Er O O Er Se Er O O Er Se Er O O Er Se Er O O Er Se Er O O Er Se Er O O Er Se Er O O Er Se Er O O Er Se Er O O Er Se Er O", "substrate_atoms": 75, "positions_from_the_learned_potential_A": [[-4.58, 4.57, 7.6], [-2.29, 6.86, 7.38], [-2.29, 6.86, 9.63], [-4.58, 6.85, 9.68], [-2.29, 4.57, 9.68], [-4.58, 4.57, 11.97], [-2.29, 6.86, 11.92], [-2.29, 6.86, 14.21], [-4.57, 6.86, 14.21], [-2.29, 4.57, 14.21], [-4.57, 4.57, 16.49], [-2.29, 6.86, 16.49], [-2.29, 6.86, 18.78], [-4.57, 6.86, 18.78], [-2.29, 4.57, 18.78], [-4.57, 4.57, 21.06], [-2.29, 6.86, 21.06], [-2.29, 6.86, 23.35], [-4.57, 6.86, 23.35], [-2.29, 4.57, 23.35], [-4.62, 4.56, 25.2], [-1.69, 6.65, 25.7], [-2.36, 6.81, 27.74], [-4.29, 7.02, 26.58], [-4.01, 4.97, 28.32], [4.57, 4.57, 7.6], [2.28, 2.29, 7.38], [2.28, 2.29, 9.63], [-0.0, 2.27, 9.68], [-6.87, 4.57, 9.68], [4.57, 4.57, 11.97], [-6.86, 6.86, 11.92], [2.29, 2.29, 14.21], [0.0, 2.29, 14.21], [-6.86, 4.57, 14.21], [0.0, 0.0, 16.49], [2.29, 2.29, 16.49], [2.29, 2.29, 18.78], [0.0, 2.29, 18.78], [-6.86, 4.57, 18.78], [0.0, 0.0, 21.06], [2.29, 2.29, 21.06], [2.29, 2.29, 23.35], [0.0, 2.29, 23.35], [-6.86, 4.57, 23.35], [-0.25, 0.44, 25.86], [-6.98, 6.68, 25.75], [-6.11, 6.45, 27.79], [-0.53, 2.61, 28.31], [-7.4, 4.52, 28.25], [-0.01, 4.57, 7.6], [-2.29, 2.29, 7.38], [-2.29, 2.29, 9.63], [-0.0, 6.85, 9.68], [2.28, 4.57, 9.68], [-0.0, 4.57, 11.97], [-2.29, 2.28, 11.92], [-2.29, 2.29, 14.21], [-0.0, 6.86, 14.21], [2.29, 4.57, 14.21], [0.0, 4.57, 16.49], [-2.29, 2.29, 16.49], [-2.29, 2.29, 18.78], [-0.0, 6.86, 18.78], [2.29, 4.57, 18.78], [0.0, 4.57, 21.06], [-2.29, 2.29, 21.06], [-2.29, 2.29, 23.35], [-0.0, 6.86, 23.35], [2.29, 4.57, 23.35], [0.22, 4.41, 25.77], [-2.53, 2.48, 25.84], [-2.81, 2.84, 27.89], [-0.14, 6.02, 28.31], [2.56, 4.08, 28.32], [2.7, 3.54, 48.62], [0.57, 4.16, 48.05], [1.18, 2.03, 46.05], [2.7, 3.55, 44.06], [0.59, 4.18, 43.48], [2.69, 3.54, 41.8], [0.58, 4.16, 41.25], [1.18, 2.03, 39.3], [2.71, 3.55, 37.36], [0.59, 4.18, 36.81], [2.69, 3.54, 35.13], [0.58, 4.16, 34.52], [1.24, 2.03, 32.6], [2.7, 3.7, 30.52], [0.61, 4.21, 30.29], [-0.04, 6.29, 48.62], [-2.17, 6.91, 48.05], [-1.56, 4.77, 46.05], [-0.04, 6.29, 44.06], [-2.15, 6.92, 43.48], [-0.05, 6.28, 41.8], [-2.17, 6.9, 41.25], [-1.56, 4.77, 39.3], [-0.03, 6.3, 37.36], [-2.15, 6.92, 36.81], [-0.05, 6.28, 35.13], [-2.18, 6.9, 34.53], [-1.62, 4.78, 32.55], [-0.06, 6.19, 30.55], [-2.26, 6.86, 29.92], [-0.96, 2.63, 48.62], [-3.08, 3.25, 48.05], [2.1, 5.68, 46.05], [-0.95, 2.64, 44.06], [-3.07, 3.26, 43.48], [-0.96, 2.62, 41.8], [-3.08, 3.25, 41.25], [2.1, 5.68, 39.3], [-0.95, 2.64, 37.36], [-3.07, 3.26, 36.81], [-0.96, 2.62, 35.13], [-3.08, 3.24, 34.53], [2.11, 5.74, 32.61], [-0.8, 2.61, 30.53], [-3.0, 3.15, 29.98], [-7.36, 4.46, 48.62], [-0.34, 0.5, 48.05], [-4.3, 7.51, 46.05], [-7.36, 4.46, 44.06], [-0.32, 0.52, 43.48], [-7.37, 4.45, 41.8], [-0.34, 0.5, 41.25], [-4.3, 7.51, 39.3], [-7.35, 4.47, 37.36], [-0.32, 0.52, 36.81], [-7.37, 4.45, 35.13], [-0.34, 0.51, 34.52], [-4.28, 7.49, 32.55], [-7.41, 4.5, 30.51], [-0.26, 0.54, 30.22], [-3.7, 5.37, 48.62], [-5.83, 5.99, 48.05], [-5.22, 3.86, 46.05], [-3.7, 5.38, 44.06], [-5.81, 6.01, 43.48], [-3.71, 5.37, 41.8], [-5.83, 5.99, 41.25], [-5.22, 3.86, 39.3], [-3.69, 5.38, 37.36], [-5.81, 6.01, 36.81], [-3.71, 5.37, 35.13], [-5.83, 6.0, 34.53], [-5.24, 3.84, 32.5], [-3.77, 5.33, 30.52], [-5.86, 6.12, 29.98]], "relaxed_positions_A": [[-4.58, 4.57, 7.6], [-2.29, 6.86, 7.38], [-2.29, 6.86, 9.63], [-4.58, 6.85, 9.68], [-2.29, 4.57, 9.68], [-4.58, 4.57, 11.97], [-2.29, 6.86, 11.92], [-2.29, 6.86, 14.21], [-4.57, 6.86, 14.21], [-2.29, 4.57, 14.21], [-4.57, 4.57, 16.49], [-2.29, 6.86, 16.49], [-2.29, 6.86, 18.78], [-4.57, 6.86, 18.78], [-2.29, 4.57, 18.78], [-4.57, 4.57, 21.06], [-2.29, 6.86, 21.06], [-2.29, 6.86, 23.35], [-4.57, 6.86, 23.35], [-2.29, 4.57, 23.35], [-4.63, 4.54, 25.24], [-1.71, 6.62, 25.66], [-2.37, 6.81, 27.72], [-4.28, 7.02, 26.5], [-4.04, 4.97, 28.32], [4.57, 4.57, 7.6], [2.28, 2.29, 7.38], [2.28, 2.29, 9.63], [-0.0, 2.27, 9.68], [-6.87, 4.57, 9.68], [4.57, 4.57, 11.97], [-6.86, 6.86, 11.92], [2.29, 2.29, 14.21], [0.0, 2.29, 14.21], [-6.86, 4.57, 14.21], [0.0, 0.0, 16.49], [2.29, 2.29, 16.49], [2.29, 2.29, 18.78], [0.0, 2.29, 18.78], [-6.86, 4.57, 18.78], [0.0, 0.0, 21.06], [2.29, 2.29, 21.06], [2.29, 2.29, 23.35], [0.0, 2.29, 23.35], [-6.86, 4.57, 23.35], [-0.24, 0.47, 25.94], [-6.94, 6.68, 25.73], [-6.09, 6.47, 27.78], [-0.51, 2.61, 28.27], [-7.4, 4.52, 28.24], [-0.01, 4.57, 7.6], [-2.29, 2.29, 7.38], [-2.29, 2.29, 9.63], [-0.0, 6.85, 9.68], [2.28, 4.57, 9.68], [-0.0, 4.57, 11.97], [-2.29, 2.28, 11.92], [-2.29, 2.29, 14.21], [0.0, 6.86, 14.21], [2.29, 4.57, 14.21], [0.0, 4.57, 16.49], [-2.29, 2.29, 16.49], [-2.29, 2.29, 18.78], [0.0, 6.86, 18.78], [2.29, 4.57, 18.78], [0.0, 4.57, 21.06], [-2.29, 2.29, 21.06], [-2.29, 2.29, 23.35], [0.0, 6.86, 23.35], [2.29, 4.57, 23.35], [0.23, 4.41, 25.84], [-2.5, 2.5, 25.82], [-2.8, 2.87, 27.87], [-0.15, 6.07, 28.29], [2.56, 4.11, 28.28], [2.69, 3.56, 48.44], [0.57, 4.18, 47.87], [1.17, 2.04, 45.87], [2.7, 3.57, 43.88], [0.58, 4.2, 43.3], [2.68, 3.55, 41.62], [0.57, 4.18, 41.07], [1.18, 2.04, 39.12], [2.7, 3.57, 37.18], [0.58, 4.2, 36.63], [2.68, 3.55, 34.95], [0.57, 4.18, 34.4], [1.23, 2.05, 32.5], [2.69, 3.74, 30.46], [0.61, 4.23, 30.21], [-0.05, 6.31, 48.44], [-2.18, 6.92, 47.87], [-1.57, 4.79, 45.87], [-0.05, 6.31, 43.88], [-2.16, 6.94, 43.3], [-0.06, 6.3, 41.62], [-2.18, 6.92, 41.07], [-1.57, 4.79, 39.12], [-0.04, 6.31, 37.18], [-2.16, 6.94, 36.63], [-0.06, 6.3, 34.95], [-2.19, 6.92, 34.4], [-1.62, 4.79, 32.44], [-0.05, 6.2, 30.5], [-2.27, 6.86, 29.88], [-0.97, 2.65, 48.44], [-3.09, 3.27, 47.87], [2.09, 5.7, 45.87], [-0.96, 2.65, 43.88], [-3.08, 3.28, 43.3], [-0.97, 2.64, 41.62], [-3.09, 3.26, 41.07], [2.09, 5.7, 39.12], [-0.96, 2.66, 37.18], [-3.08, 3.28, 36.63], [-0.97, 2.64, 34.95], [-3.09, 3.26, 34.41], [2.1, 5.76, 32.5], [-0.78, 2.63, 30.46], [-2.99, 3.16, 29.94], [-7.37, 4.48, 48.44], [-0.35, 0.52, 47.87], [-4.31, 7.53, 45.87], [-7.36, 4.48, 43.88], [-0.33, 0.54, 43.3], [-7.38, 4.47, 41.62], [-0.35, 0.52, 41.07], [-4.31, 7.53, 39.12], [-7.36, 4.49, 37.18], [-0.33, 0.54, 36.63], [-7.38, 4.47, 34.95], [-0.35, 0.52, 34.4], [-4.3, 7.5, 32.44], [-7.42, 4.52, 30.45], [-0.27, 0.56, 30.15], [-3.71, 5.39, 48.44], [-5.84, 6.01, 47.87], [-5.23, 3.87, 45.87], [-3.71, 5.4, 43.88], [-5.82, 6.02, 43.3], [-3.72, 5.38, 41.62], [-5.84, 6.01, 41.07], [-5.23, 3.87, 39.12], [-3.7, 5.4, 37.18], [-5.82, 6.02, 36.63], [-3.72, 5.38, 34.95], [-5.84, 6.01, 34.4], [-5.25, 3.85, 32.39], [-3.78, 5.35, 30.47], [-5.88, 6.15, 29.93]], "largest_force_eV_per_A": 0.023}, "notes_on_the_results": {"warnings": ["The slab of CsHgF₃ carries a field, by which its levels are put 0.16 eV lower at the interface than in its middle. The values are less sure for that.", "In r²SCAN's narrower gaps the two crystals' bands overlap, so charge that passes between them may make the offsets too small.", "The joined cell has rearranged, moving an atom of F in CsHgF₃ by 1.8 Å, and another search could end elsewhere.", "The crystals have begun to react or mix, and the values include that. These atoms have lost at least half of their shortest bonds to their own crystal, and are bonded to the other: 2 F of CsHgF₃ (from Hg to Er)."]}, "run_times": ["structure search with the learned potential PET-MAD and D3 (150 atoms): 317 s on 16 vCPUs (AMD EPYC).", "r²SCAN+rVV10 potentials and edges of a bulk crystal in our DFT code, 2 runs (5 atoms): 4 to 5 s each on 16 vCPUs (AMD EPYC).", "HSE06 band edges of a bulk crystal in our DFT code (5 atoms): 5 s on 16 vCPUs (AMD EPYC).", "HSE06 band edges of a bulk crystal in our DFT code (5 atoms): 28 s on 16 vCPUs (AMD EPYC).", "r²SCAN+rVV10 relaxation of a slab in our DFT code, 5 runs (75 to 150 atoms): 124 to 675 s each on 16 vCPUs (AMD EPYC, Intel Xeon).", "r²SCAN+rVV10 single point of a slab in our DFT code, 5 runs (75 to 150 atoms): 39 to 282 s each on 16 vCPUs (Intel Xeon)."]}